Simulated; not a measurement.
{"formula": "Ba4Pd2PtO10", "space_group": "P2_1/c", "property": "effective masses", "method": {"name": "r²SCAN without spin–orbit coupling or phonons, as the bare bands' conductivity masses, averaged over each edge's carriers at 300 K", "program": "The DFT code and BoltzTraP2 26.3.1"}, "notes": ["A carrier's mass is the harmonic mean over directions.", "The distance to the next band is the least at one k-point, among the states within 0.1 eV of the edge.", "Spin–orbit coupling on its heavy atoms can change the masses markedly.", "Coordinates of k are in the reciprocal axes of the conventional cell.", "The remaining notes are on the crystal's structure and ground state.", "In our tests on compounds of Rh, Ir, Pd, Pt or Au with oxygen or a halogen, the gap in r²SCAN was typically 30 to 50% narrower than HSE06's, which may itself be too wide."], "caution": "Some of these results are doubtful; see the notes after them.", "values": {"electron_mass_mₑ": 3.6, "electron_masses_by_direction_mₑ": {"along b": 1.8, "at 13° from c": 4.6, "at 13° from the normal to the bc plane": 15}, "electron_density_of_states_mass_mₑ": 5.3, "effective_density_of_conduction_states_at_300_K_per_cm3": 3e+20, "conduction_bottom_at": "zone-boundary point k = (0.5, 0, 0)", "distance_to_the_next_conduction_band_eV": 0.02, "hole_mass_mₑ": 7.4, "hole_masses_by_direction_mₑ": {"along c": 2.9, "along b": 31, "normal to the bc plane": 38}, "hole_density_of_states_mass_mₑ": 9.4, "effective_density_of_valence_states_at_300_K_per_cm3": 7.3e+20, "valence_top_at": "zone-boundary point k = (0.5, 0, 0)", "distance_to_the_next_valence_band_eV": 0.0}, "structure": {"cell": {"a": 7.246, "b": 13.456, "c": 5.733, "beta": 111.71}, "sites": [["Ba", "4e", 0.0725, 0.1405, 0.5221], ["Ba", "4e", 0.4731, 0.1106, 0.2267], ["Pd", "4e", 0.2599, 0.6547, 0.6522], ["Pt", "2a", 0, 0, 0], ["O", "4e", 0.0576, 0.1484, 0.0034], ["O", "4e", 0.2165, 0.5485, 0.3835], ["O", "4e", 0.2172, 0.5298, 0.8347], ["O", "4e", 0.2523, 0.7234, 0.9592], ["O", "4e", 0.4478, 0.1517, 0.7163]], "relaxed_in": "r²SCAN", "starting_structure": "a guess, made by putting other elements into another crystal's structure, and relaxing or resizing it with learned potentials"}, "ground_state": {"method": "r²SCAN", "program": "dft", "energy_above_hull_meV_per_atom": 11, "magnetic_order": "none"}, "notes_on_the_results": {"notes": ["The gap of these bands, 1.16 eV, is well under HSE06's with spin–orbit coupling, 2.27, so their edges may be other states than the real ones, or have other shapes.", "The remaining notes are on the crystal's structure and ground state.", "The crystal's relaxation began in space group Pc with 34 atoms in the primitive cell, and ended within 0.03 Å of the higher symmetry of space group P2_1/c."], "on_the_method": {"known_error": "We have no test on bands as narrow as its electrons' and holes', whose masses depend strongly on the functional, and whose real carriers often hop as small polarons."}}, "run_times": {"this_property": ["r²SCAN single point with band energies, 5 runs (34 atoms, 24 k-points): from 26 s (bands at 42 k-points) to 84 s (bands at 320 k-points) on 16 vCPUs (AMD EPYC), summing to 5.0 min.", "r²SCAN single point with band energies (34 atoms, 24 k-points, bands at 1 k-point): 28 s on 4 vCPUs (AMD EPYC).", "BoltzTraP2, band interpolation and Boltzmann transport (34 atoms, 14 bands, 528 irreducible k-points): 6 s on 4 vCPUs (AMD EPYC).", "Together these used 82 vCPU-minutes."]}}